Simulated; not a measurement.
{"formula": "V14MoIr", "space_group": "P4/mmm", "property": "plasma frequency and Fermi velocity", "method": {"name": "r²SCAN", "program": "The DFT code and BoltzTraP2 26.3.1", "known_error": "In our tests on 28 metals, its plasma frequencies missed the measured ones by 13% in the median and were mostly too high, most of all in the magnets Fe and FeSn, at 1.7 and 2.6 times the measured."}, "notes": ["BoltzTraP2 interpolated the bands from 105 irreducible k-points. The sums over the Fermi surface are at 300 K, without spin–orbit coupling. The plasma frequency is Drude's, unscreened. All electrons are taken to have one mean free path λ, which isn't calculated. Correlations that make electrons heavier are left out.", "These are the figures of the magnetic order that is given, and can change much with that order.", "The remaining notes are on the crystal's structure and ground state.", "r²SCAN can give a metal moments that are too large, or that the real one lacks, and can choose the wrong order."], "values": {"plasma_frequency_eV": 5.95, "rms_fermi_velocity_1e5_m_per_s": 3.8, "resistivity_times_mean_free_path_1e-16_ohm_m2": 5.62, "lowest_plasma_frequency_eV": 5.92, "highest_plasma_frequency_eV": 6.0, "resistivity_times_mean_free_path_along_best_axis_1e-16_ohm_m2": 5.55, "resistivity_times_mean_free_path_along_worst_axis_1e-16_ohm_m2": 5.66, "spin_polarisation_of_current_percent": -1}, "structure": {"cell": {"a": 5.98, "c": 5.988}, "sites": [["V", "1a", 0, 0, 0], ["V", "1c", 0.5, 0.5, 0], ["V", "2e", 0, 0.5, 0.5], ["V", "2f", 0, 0.5, 0], ["V", "8r", 0.2499, 0.2499, 0.2477], ["Mo", "1b", 0, 0, 0.5], ["Ir", "1d", 0.5, 0.5, 0.5]], "relaxed_in": "r²SCAN", "starting_structure": "a guess, made by putting other elements into another crystal's structure, and relaxing or resizing it with learned potentials"}, "ground_state": {"method": "r²SCAN", "program": "dft", "energy_above_hull_meV_per_atom": 11, "magnetic_order": "ferromagnetic"}, "notes_on_the_results": {"notes": ["The plasma frequency is 5.92 eV in the ab plane and 6.00 along c, with a root mean square of 5.95.", "The resistivity times λ is 5.66 × 10⁻¹⁶ Ω m² in the ab plane and 5.55 along c, with a harmonic mean of 5.62.", "The mean plasma frequency is 4.19 eV for the majority spin and 4.22 eV for the minority spin, which add in squares. In these sums the two spins have 0.53 and 0.73 states per eV and atom, with root-mean-square velocities of 4.13 and 3.53 × 10⁵ m/s. With one relaxation time, the current's spin polarisation is 1%, in favour of the minority spin."]}, "run_times": {"this_property": ["r²SCAN single point with band energies, 3 runs (16 atoms, 1,008 k-points, spin-polarised): from 34 s (bands at 45 k-points) to 61 s (bands at 320 k-points) on 16 vCPUs (AMD EPYC), summing to 2.5 min.", "BoltzTraP2, band interpolation and Boltzmann transport, 2 runs (16 atoms): 7 s (33 bands, 105 irreducible k-points) and 9 s (34 bands, 45 irreducible k-points) on 4 vCPUs (AMD EPYC).", "Together these used 41 vCPU-minutes."]}}